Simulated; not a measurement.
{"material": "C2/m Nb₂Se(001) on P4₂/nmc ZrO₂(001)", "family": "metals on semiconductors and insulators", "design": {"substrate": "ZrO2 P4_2/nmc", "film": "Nb2Se", "fit": 1}, "method": "One abrupt interface between two stoichiometric slabs in vacuum, at 0 K, with the film strained to the substrate. Indices are on the axes of each space group's standard setting. Each crystal was relaxed beforehand in r²SCAN+rVV10 in VASP. The learned potential PET-MAD ranked its faces and endings, and with D3 chose the arrangement, and but for magnetic metals and some other magnets set the film's thinning and inner displacements and each slab's far face, which DFT holds as they are. r²SCAN+rVV10 in our DFT code (PAW, 480 eV, dipole correction) relaxed up to 6 Å on each side of the interface, and the same atoms of each slab alone, for up to three pairs of endings. The values are those of the pair with the highest work of separation less the cost of its two cuts, which is the potential's less what the bare slabs gain in DFT. Band edges are those of the unstrained bulk crystals in HSE06, plus any spin–orbit shift from r²SCAN in VASP, lined up by the atoms' potentials in each slab's middle, and followed to the interface along any field there.", "check_against_measurements": {"summary": "The barriers were compared with published measurements on 249 pairs, whatever face was measured and with a pair's two barriers related by its measured gap, and were 0.45 eV off for electrons and 0.53 for holes (root mean square), with the largest misses on wide gaps. Their differences between two substrates under one metal beat predicting none, though for electrons only narrowly without the gaps of over 5 eV, but those between two metals on one substrate didn't: they were 0.44 eV off against 0.38, though 70% of those measured at 0.2 eV or more had the right sign. The works were compared with those of 62 pairs, mostly from liquid drops on ceramics or glass and then raised by 28% (the median by which the solid metals' calculated surface energies exceed their liquids' measured surface tensions), and were 0.76 J/m² too high on average, most of all on nitrides, SiC and diamond, and their differences were worse than predicting none (1.04 against 0.54 J/m²). The dipole is unchecked. Where two metals' barriers were calculated to differ by 0.65 eV or more, the measured difference was typically a third of that, so a ranking of metals is the calculation's, and may not hold in real contacts. The 25 electron barriers that were calculated at 0.6 eV or less, with 1.5 eV or more for holes, were 0.5 eV too low on average. About a fifth of the library was added after this comparison: most of its magnets, ordered alloys and semimetals, every crystal of over 24 atoms, and those with Pr, Nd or a noble gas. Eleven electron barriers with those metals, seven of them Cr's, were then 0.77 eV off, or 0.43 without Cr on BN, which was 2.2 eV too low. Three more were stopped unfinished.", "properties": {"electron barrier": {"bar": "missed, with an error in a change of substrate of 0.63 eV, against a bar of 0.40 and 1.31 for predicting no change", "least_change_taken_as_resolved": "0.65 eV"}, "hole barrier": {"bar": "missed, with an error in a change of substrate of 0.80 eV, against a bar of 0.40 and 1.71 for predicting no change", "least_change_taken_as_resolved": "0.8 eV"}}, "failed": {"a barrier's change between two metals on one substrate": "an error of 0.44 eV, against a bar of 0.40 and 0.38 for predicting no change", "work of separation": "an error in a change of 1.04 J/m², against a bar of 0.45 and 0.54 for predicting no change"}}, "known_limit": "Against measurements of liquid metals on crystals with a gap, this method's works of separation did worse than predicting no change. They are those of ideal, clean faces, and can be many times the measured ones, above all on diamond, SiC and nitrides.", "warnings": ["Nothing tests how far the two crystals would react in time, or whether this interface could be grown. Other faces, endings or oxygen contents can give very different values."], "substrate": {"formula": "ZrO2", "space_group": "P4_2/nmc", "lattice_lengths_A": [3.596, 3.596, 5.201], "face": "(001)", "cells_in_the_ending": 1, "outer_planes_before_relaxing": "O, Zr at 1.0 Å, O at 2.1 Å, O at 2.6 Å", "on_the_relaxed_bare_face": "each element's outermost atom lies at a depth of 0.0 Å for O and 0.9 Å for Zr", "hse06_gap_eV": 5.69, "r2scan_rvv10_gap_without_spin_orbit_coupling_eV": 4.58, "spin_orbit_coupling_included": true, "bare_ionisation_energy_eV": 8.88, "bare_electron_affinity_eV": 3.19}, "film": {"formula": "Nb2Se", "space_group": "C2/m", "lattice_lengths_A": [13.995, 3.426, 9.312], "face": "(001)", "cells_in_the_ending": 1, "outer_planes_before_relaxing": "NbSe, Se at 0.6 Å, Nb₂ at 2.3 Å, Nb at 2.6 Å", "on_the_relaxed_bare_face": "each element's outermost atom lies at a depth of 0.0 Å for Se and 0.3 Å for Nb", "note": "The lattice lengths are the unstrained crystal's, and the bare levels the strained film's.", "bare_work_function_eV": 3.71}, "fit": "2 cells of Nb₂Se(001) on 4 of ZrO₂(001), with [010] along [100], in 51.7 Å² and 132 atoms; the film is strained by +5.0% and +2.8% in the plane and −3.1% along its normal", "values": {"electron_barrier_eV": 0.86, "hole_barrier_eV": 4.84, "work_of_separation_J_per_m2": 1.01, "shortest_distance_across_A": 2.19, "interface_dipole_eV": -0.34}, "standard_errors": {}, "definitions": {"electron_barrier_eV": "The substrate's conduction edge less the Fermi level.", "hole_barrier_eV": "The Fermi level less the substrate's valence edge.", "work_of_separation_J_per_m2": "The energy to part the interface into two relaxed slabs, with the film still strained.", "shortest_distance_across_A": "The shortest distance between an atom of the substrate and one of the film.", "interface_dipole_eV": "How far joining raises the film's levels against the substrate's, from where a common vacuum level puts them."}, "search": ["the learned potential PET-MAD, with D3's dispersion, relaxed 32 placings, and has a work of separation of 1.29 J/m² for this one", "ZrO₂ ends, before relaxing and in one cell of its face, in O, Zr at 1.0 Å, O at 2.1 Å, O at 2.6 Å", "Nb₂Se ends, before relaxing and in one cell of its face, in NbSe, Se at 0.6 Å, Nb₂ at 2.3 Å, Nb at 2.6 Å"], "other_endings": [], "bonding": "shortest distance across 2.19 Å (Nb–O, the film's atom first); contacts within 1.17 times their covalent radii and 0.7 Å of both atoms' shortest: Nb–O 3.9 per nm² at 2.19 Å, Se–Zr 3.9 per nm² at 3.31–3.35 Å", "structure": {"cell_A": [[3.596, 0.0, 0.0], [0.0, 14.383, 0.0], [0.0, 0.0, 50.4]], "symbols": "O Zr O O Zr O O Zr O O Zr O O Zr O O Zr O O Zr O O Zr O O Zr O O Zr O O Zr O O Zr O O Zr O O Zr O O Zr O O Zr O O Zr O O Zr O O Zr O O Zr O O Zr O O Zr O O Zr O O Zr O O Zr O O Zr O O Zr O O Zr O Nb Se Se Nb Nb Nb Nb Nb Nb Se Se Nb Nb Se Se Nb Nb Nb Nb Nb Nb Se Se Nb Nb Se Se Nb Nb Nb Nb Nb Nb Se Se Nb Nb Se Se Nb Nb Nb Nb Nb Nb Se Se Nb", "substrate_atoms": 84, "positions_from_the_learned_potential_A": [[1.78, 0.01, 7.54], [1.78, 1.8, 8.49], [3.58, 1.81, 9.43], [1.78, 0.01, 10.16], [3.58, 0.0, 11.13], [3.59, 1.8, 12.13], [1.8, 0.0, 12.74], [1.8, 1.8, 13.75], [0.0, 1.8, 14.79], [1.8, 0.0, 15.31], [0.0, 0.0, 16.35], [0.0, 1.8, 17.39], [1.8, 0.0, 17.91], [1.8, 1.8, 18.95], [0.0, 1.83, 20.0], [1.77, 0.03, 20.55], [3.59, 0.02, 21.52], [3.19, 1.81, 22.52], [1.31, 14.36, 23.32], [1.7, 1.77, 24.22], [3.46, 1.66, 25.13], [1.78, 3.6, 7.54], [1.78, 5.4, 8.49], [3.58, 5.4, 9.43], [1.78, 3.6, 10.16], [3.58, 3.6, 11.13], [3.59, 5.4, 12.13], [1.8, 3.6, 12.74], [1.8, 5.39, 13.75], [0.0, 5.39, 14.79], [1.8, 3.6, 15.31], [0.0, 3.6, 16.35], [0.0, 5.39, 17.39], [1.8, 3.6, 17.91], [1.8, 5.39, 18.95], [0.0, 5.42, 20.01], [1.77, 3.62, 20.59], [3.58, 3.59, 21.56], [3.24, 5.4, 22.55], [1.45, 3.62, 23.4], [1.86, 5.43, 24.19], [0.03, 5.52, 25.24], [1.78, 7.2, 7.54], [1.78, 9.0, 8.49], [3.58, 9.0, 9.43], [1.78, 7.2, 10.16], [3.58, 7.19, 11.13], [3.59, 8.99, 12.13], [1.8, 7.19, 12.74], [1.8, 8.99, 13.75], [0.0, 8.99, 14.79], [1.8, 7.19, 15.31], [0.0, 7.19, 16.35], [0.0, 8.99, 17.39], [1.8, 7.19, 17.91], [1.8, 8.99, 18.95], [0.0, 9.02, 19.99], [1.78, 7.22, 20.56], [0.01, 7.21, 21.53], [3.32, 9.0, 22.52], [1.39, 7.19, 23.31], [1.01, 8.96, 24.29], [2.85, 8.8, 25.17], [1.78, 10.8, 7.54], [1.78, 12.59, 8.49], [3.58, 12.6, 9.43], [1.78, 10.8, 10.16], [3.58, 10.79, 11.13], [3.59, 12.59, 12.13], [1.8, 10.79, 12.74], [1.8, 12.59, 13.75], [0.0, 12.59, 14.79], [1.8, 10.79, 15.31], [0.0, 10.79, 16.35], [0.0, 12.59, 17.39], [1.8, 10.79, 17.91], [1.8, 12.59, 18.95], [0.0, 12.6, 20.0], [1.79, 10.81, 20.61], [0.01, 10.79, 21.55], [3.23, 12.6, 22.53], [1.19, 10.84, 23.52], [0.78, 12.65, 24.29], [2.6, 12.78, 25.29], [2.21, 5.08, 42.6], [0.41, 7.06, 42.86], [0.41, 3.09, 42.43], [2.21, 7.91, 40.92], [0.41, 5.4, 40.63], [2.21, 3.04, 40.45], [0.42, 7.84, 38.65], [2.21, 5.54, 38.47], [0.41, 3.01, 38.22], [2.21, 7.79, 36.71], [2.21, 3.82, 36.32], [0.42, 5.81, 36.24], [2.21, 4.67, 33.85], [0.41, 6.66, 33.76], [0.42, 2.69, 33.39], [2.21, 7.48, 31.87], [0.42, 4.95, 31.62], [2.21, 2.65, 31.43], [0.36, 7.43, 29.65], [2.16, 5.09, 29.46], [0.39, 2.63, 29.17], [2.13, 7.38, 27.7], [2.1, 3.41, 27.23], [0.29, 5.38, 27.39], [0.41, 12.28, 42.6], [2.21, 14.25, 42.86], [2.21, 10.28, 42.43], [0.41, 0.72, 40.92], [2.21, 12.6, 40.63], [0.41, 10.24, 40.45], [2.21, 0.65, 38.65], [0.41, 12.73, 38.47], [2.21, 10.2, 38.22], [0.42, 0.6, 36.71], [0.41, 11.01, 36.32], [2.21, 13.0, 36.24], [0.42, 11.86, 33.85], [2.21, 13.85, 33.76], [2.21, 9.88, 33.39], [0.41, 0.29, 31.87], [2.21, 12.14, 31.62], [0.42, 9.84, 31.43], [2.26, 0.24, 29.66], [0.46, 12.28, 29.48], [2.24, 9.81, 29.18], [0.49, 0.2, 27.71], [0.53, 10.61, 27.23], [2.33, 12.58, 27.43]], "relaxed_positions_A": [[1.78, 0.01, 7.54], [1.78, 1.8, 8.49], [3.58, 1.81, 9.43], [1.78, 0.01, 10.16], [3.58, 0.0, 11.13], [3.59, 1.8, 12.13], [1.8, 0.0, 12.74], [1.8, 1.8, 13.75], [0.0, 1.8, 14.79], [1.8, 0.0, 15.31], [0.0, 0.0, 16.35], [0.0, 1.8, 17.39], [1.8, 0.0, 17.91], [1.8, 1.8, 18.95], [-0.0, 1.81, 19.96], [1.76, 0.01, 20.53], [3.58, 0.02, 21.54], [3.23, 1.82, 22.49], [1.39, 14.37, 23.26], [1.78, 1.77, 24.23], [3.55, 1.57, 25.09], [1.78, 3.6, 7.54], [1.78, 5.4, 8.49], [3.58, 5.4, 9.43], [1.78, 3.6, 10.16], [3.58, 3.6, 11.13], [3.59, 5.4, 12.13], [1.8, 3.6, 12.74], [1.8, 5.39, 13.75], [0.0, 5.39, 14.79], [1.8, 3.6, 15.31], [0.0, 3.6, 16.35], [0.0, 5.39, 17.39], [1.8, 3.6, 17.91], [1.8, 5.39, 18.95], [-0.0, 5.4, 19.97], [1.76, 3.61, 20.57], [3.57, 3.61, 21.57], [3.27, 5.4, 22.53], [1.52, 3.62, 23.39], [1.87, 5.45, 24.22], [0.06, 5.56, 25.17], [1.78, 7.2, 7.54], [1.78, 9.0, 8.49], [3.58, 9.0, 9.43], [1.78, 7.2, 10.16], [3.58, 7.19, 11.13], [3.59, 8.99, 12.13], [1.8, 7.19, 12.74], [1.8, 8.99, 13.75], [0.0, 8.99, 14.79], [1.8, 7.19, 15.31], [0.0, 7.19, 16.35], [0.0, 8.99, 17.39], [1.8, 7.19, 17.91], [1.8, 8.99, 18.95], [-0.0, 9.01, 19.96], [1.77, 7.21, 20.54], [-0.0, 7.2, 21.54], [3.36, 9.01, 22.5], [1.43, 7.19, 23.26], [1.03, 8.96, 24.3], [2.86, 8.71, 25.13], [1.78, 10.8, 7.54], [1.78, 12.59, 8.49], [3.58, 12.6, 9.43], [1.78, 10.8, 10.16], [3.58, 10.79, 11.13], [3.59, 12.59, 12.13], [1.8, 10.79, 12.74], [1.8, 12.59, 13.75], [0.0, 12.59, 14.79], [1.8, 10.79, 15.31], [0.0, 10.79, 16.35], [0.0, 12.59, 17.39], [1.8, 10.79, 17.91], [1.8, 12.59, 18.95], [-0.0, 12.58, 19.96], [1.79, 10.8, 20.59], [0.02, 10.8, 21.56], [3.29, 12.6, 22.51], [1.24, 10.83, 23.49], [0.9, 12.66, 24.29], [2.7, 12.83, 25.21], [2.26, 5.12, 42.55], [0.46, 7.09, 42.81], [0.46, 3.12, 42.38], [2.26, 7.94, 40.87], [0.46, 5.44, 40.58], [2.26, 3.08, 40.4], [0.47, 7.87, 38.6], [2.27, 5.57, 38.42], [0.47, 3.04, 38.17], [2.27, 7.83, 36.66], [2.26, 3.85, 36.28], [0.47, 5.84, 36.19], [2.27, 4.7, 33.8], [0.47, 6.69, 33.71], [0.47, 2.72, 33.34], [2.26, 7.51, 31.82], [0.47, 4.98, 31.57], [2.26, 2.68, 31.38], [0.41, 7.4, 29.6], [2.22, 5.06, 29.41], [0.45, 2.56, 29.17], [2.17, 7.32, 27.66], [2.14, 3.37, 27.15], [0.35, 5.33, 27.33], [0.46, 12.31, 42.55], [2.26, 14.28, 42.81], [2.26, 10.31, 42.38], [0.46, 0.75, 40.87], [2.26, 12.63, 40.58], [0.46, 10.27, 40.4], [2.27, 0.68, 38.6], [0.47, 12.76, 38.42], [2.26, 10.23, 38.17], [0.47, 0.63, 36.66], [0.47, 11.04, 36.28], [2.27, 13.03, 36.19], [0.47, 11.89, 33.8], [2.27, 13.89, 33.71], [2.27, 9.91, 33.34], [0.47, 0.32, 31.82], [2.27, 12.17, 31.57], [0.47, 9.87, 31.38], [2.33, 0.21, 29.6], [0.52, 12.25, 29.42], [2.28, 9.75, 29.17], [0.57, 0.14, 27.66], [0.61, 10.57, 27.15], [2.38, 12.53, 27.35]], "largest_force_eV_per_A": 0.06}, "run_times": ["structure search with the learned potential PET-MAD and D3 (132 atoms): 217 s on 16 vCPUs (AMD EPYC).", "r²SCAN+rVV10 potentials and edges of a bulk crystal in our DFT code (6 atoms): 4 s on 16 vCPUs (AMD EPYC).", "HSE06 band edges of a bulk crystal in our DFT code (6 atoms): 6 s on 16 vCPUs (AMD EPYC).", "r²SCAN+rVV10 relaxation of a slab in our DFT code, 3 runs (48 to 132 atoms): 110 to 985 s each on 16 vCPUs (Intel Xeon).", "r²SCAN+rVV10 single point of a slab in our DFT code, 3 runs (48 to 132 atoms): 82 to 257 s each on 16 vCPUs (Intel Xeon)."]}